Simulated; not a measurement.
{"series": "Wet etching of Si(SiH₃)₃–F, with 4 further water molecules", "what_changes": "the etchant", "about": "These values are gathered from the members' own records, and the series may have further members that aren't given here. A pair of members is compared in the methods that have both. The methods disagree on it if two put it in opposite orders, each by more than any stated margin, and it's otherwise too close to tell if one is within that margin. Signs are counted likewise. A percentage is null where the mean size is within the margin. Agreement between methods doesn't show that they're right.", "quantities": [{"quantity": "the free-energy barrier at 25 °C, in kJ/mol, as the largest rise from the separate reactants, their complex or an intermediate", "methods_and_checks": ["Each cluster is a free molecule, whose name gives the bond that breaks after a dash, or as atoms 1 and 2 of its SMILES, and one step's rate isn't a film's etch rate. The functionals' values are def2-TZVPD single points by PySCF 2.15.1, in SMD water unless another continuum is named, on B3LYP-D4's structures, which a learned potential proposed, and with B3LYP-D4's vibrations. Any CCSD(T) is Psi4 1.11's DLPNO, with MP2's correction to the basis limit and ωB97M-V's solvation. The separate reactants are the cluster alone, and the etchant with its waters, each at 1 mol/L but for water, which is pure. Every method's barrier is along the path whose top is the lowest found by ωB97M-V, though it may start from a minimum beside that path, and every method's highest free energy is on that same path, which needn't be the lowest by the other methods. These calculations missed their check against measurements. ωB97M-V's barriers are 13 kJ/mol (17%) off on average for molecules in water, and order 49 of 53 clearly different pairs rightly, but its differences are about as far off as the measured ones are large. Against films' etch rates it's 27 kJ/mol (30%) off for Si, Ge and their compounds, and 44 (54%) too low for metals' oxides. It orders only 24 of 35 clear pairs of films rightly, and wrongly makes nitride faster than silica in dilute HF, and Ge slower than Si in H₂O₂.", {"for": ["OH⁻", "H₃O⁺ (hydrolysis)"], "about": "Water's own path also runs in such a bath, so a barrier above water's doesn't mean that this etchant slows the step."}, {"for": ["H₃O⁺ (hydrolysis)"], "about": "H₃O⁺ has to stay beside the bond, and one of its own few waters attacks, so its barrier is probably higher than in a bath. "}], "members": [{"member": "water", "note": "Associative.", "ωB97M-V": 73.9, "PBE0-D3(BJ)": 75.1, "r²SCAN-D4": 67.6, "LC-ωPBE-D3(BJ)": 72.7, "ωB97M-V in C-PCM": 89.4}, {"member": "OH⁻", "note": "Associative. Its record lists a doubt.", "ωB97M-V": 20.5, "PBE0-D3(BJ)": 23.2, "r²SCAN-D4": 21.2, "ωB97M-V in C-PCM": 17.5}, {"member": "H₃O⁺ (hydrolysis)", "note": "Associative. Its record lists a doubt.", "PBE0-D3(BJ)": 76.9, "r²SCAN-D4": 77.3, "LC-ωPBE-D3(BJ)": 70.3, "ωB97M-V in C-PCM": 87.8}]}, {"quantity": "the path's highest free energy above the separate reactants at 25 °C, in kJ/mol", "methods_and_checks": ["Each cluster is a free molecule, whose name gives the bond that breaks after a dash, or as atoms 1 and 2 of its SMILES, and one step's rate isn't a film's etch rate. The functionals' values are def2-TZVPD single points by PySCF 2.15.1, in SMD water unless another continuum is named, on B3LYP-D4's structures, which a learned potential proposed, and with B3LYP-D4's vibrations. Any CCSD(T) is Psi4 1.11's DLPNO, with MP2's correction to the basis limit and ωB97M-V's solvation. The separate reactants are the cluster alone, and the etchant with its waters, each at 1 mol/L but for water, which is pure. Every method's barrier is along the path whose top is the lowest found by ωB97M-V, though it may start from a minimum beside that path, and every method's highest free energy is on that same path, which needn't be the lowest by the other methods. These calculations missed their check against measurements. ωB97M-V's barriers are 13 kJ/mol (17%) off on average for molecules in water, and order 49 of 53 clearly different pairs rightly, but its differences are about as far off as the measured ones are large. Against films' etch rates it's 27 kJ/mol (30%) off for Si, Ge and their compounds, and 44 (54%) too low for metals' oxides. It orders only 24 of 35 clear pairs of films rightly, and wrongly makes nitride faster than silica in dilute HF, and Ge slower than Si in H₂O₂.", {"for": ["OH⁻", "H₃O⁺ (hydrolysis)"], "about": "Water's own path also runs in such a bath, so a barrier above water's doesn't mean that this etchant slows the step."}, {"for": ["H₃O⁺ (hydrolysis)"], "about": "H₃O⁺ has to stay beside the bond, and one of its own few waters attacks, so its barrier is probably higher than in a bath. "}], "members": [{"member": "water", "ωB97M-V": 73.9, "PBE0-D3(BJ)": 75.1, "r²SCAN-D4": 67.6, "LC-ωPBE-D3(BJ)": 72.7, "ωB97M-V in C-PCM": 89.4}, {"member": "OH⁻", "ωB97M-V": 20.5, "PBE0-D3(BJ)": 23.2, "r²SCAN-D4": 21.2, "ωB97M-V in C-PCM": 16.9}, {"member": "H₃O⁺ (hydrolysis)", "PBE0-D3(BJ)": 76.9, "r²SCAN-D4": 77.3, "LC-ωPBE-D3(BJ)": 70.3, "ωB97M-V in C-PCM": 87.8}]}]}